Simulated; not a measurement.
{"formula": "Fr2Zn3F8", "space_group": "C2/m", "property": "Bader charges", "method": {"name": "r²SCAN, with Bader's analysis of the density", "program": "our DFT code", "known_error": "In our tests on over 100 crystals, our DFT code's and VASP's mean charges of an element differed by 0.01 e in the median, and by about 0.3 e at most, in perchlorates, where our DFT code's match a calculation with all the electrons."}, "notes": ["A Bader charge is not an oxidation state: in a salt it's usually smaller, and in an alloy it also counts how the atoms share the space.", "Our own script averages the atoms' charges, and gives any maximum of the density on a bond between two like atoms of a non-metal or metalloid to those atoms.", "The values leave out spin–orbit coupling.", "The remaining notes are on the crystal's structure and ground state.", "Nearly all the compounds of Fr from which the hull is built are copies of like elements' compounds, so a missing competing phase is likelier than usual.", "The gap of a halide in r²SCAN is typically 25 to 35% too narrow, by our tests."], "structure": {"cell": {"a": 14.215, "b": 6.395, "c": 5.462, "beta": 108.36}, "sites": [["Fr", "4i", 0.2763, 0, 0.8128], ["Zn", "2a", 0, 0, 0], ["Zn", "4h", 0, 0.2571, 0.5], ["F", "4i", 0.0799, 0, 0.3957], ["F", "4i", 0.409, 0, 0.5093], ["F", "8j", 0.0758, 0.2153, 0.871]], "relaxed_in": "r²SCAN", "starting_structure": "a guess, made by putting other elements into another crystal's structure, with its cell estimated from like compounds, by learned potentials and a fit to DFT's volumes"}, "values": {"mean_charges_e": {"Fr": 0.94, "Zn": 1.5, "F": -0.8}, "mean_basin_volumes_Å3": {"Fr": 40.6, "Zn": 9.1, "F": 15.3}}, "ground_state": {"method": "r²SCAN", "program": "our DFT code", "energy_above_hull_meV_per_atom": 36, "magnetic_order": "none"}, "run_times": {"this_property": ["Our DFT code, r²SCAN single point with Bader charges (13 atoms, 160 k-points): 34 s on 4 vCPUs (Intel Xeon)."]}}